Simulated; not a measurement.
{"formula": "WPt9Ga2", "space_group": "P4/mmm", "property": "orbital make-up of the electronic states", "method": {"name": "r²SCAN, with Löwdin's projections of the states", "program": "our DFT code", "known_error": "In our tests on 61 crystals, our DFT code and VASP agreed within 0.05 eV on a centre and 1 point on a share nine times in ten, but another choice of orbitals often changes a share by 10 to 60% of itself, and typically moves a centre by 0.1 eV, or by 0.3 for an early metal's d and 0.7 for a metal's p."}, "notes": ["Our DFT code projects the states on free atoms' orbitals, made orthogonal by Löwdin's method, and our own script averages over energy, so counts and shares are approximate.", "A shell's centre is the mean energy of the middle 80% of its filled states, over all its element's atoms, and its marks are the means around their 10% and 90% points. Its count includes its share of the bonds, so a formally empty shell has one too.", "Energies are from the Fermi level, and states are counted down to −12 eV, or −17 for W 5d, Ga 4s and Ga 4p. A shell may have gaps between its marks, so its centre is a mean and needn't be a level. Weight in a distant band can pull a mark far out, and the centre too.", "Densities of states are of both spins, and are converged to about 5%, except beside narrow peaks and in dips. Those at the Fermi level are averaged over about 0.1 eV, so beside a steep edge they take in its tail.", "The rest of the states lies in shells that aren't named, such as most elements' outer s, or in no orbital, as between the atoms. Most metals' empty p shells aren't projected on, so their neighbours' counts and shares take in part of that weight.", "These states are calculated without spin–orbit coupling, which would split Pt 5d and W 5d."], "structure": {"cell": {"a": 3.925, "c": 11.771}, "sites": [["W", "1a", 0, 0, 0], ["Pt", "1c", 0.5, 0.5, 0], ["Pt", "2e", 0, 0.5, 0.5], ["Pt", "2h", 0.5, 0.5, 0.331], ["Pt", "4i", 0, 0.5, 0.1623], ["Ga", "2g", 0, 0, 0.3431]], "relaxed_in": "r²SCAN", "starting_structure": "a guess, made by putting other elements into a structure that a learned potential had relaxed, and scaling its cell"}, "values": {"filled_shells": {"W 5d": {"electrons_per_atom": 4.7, "centre_eV": -4.27, "lower_mark_eV": -7.2, "upper_mark_eV": -0.9}, "Pt 5d": {"electrons_per_atom": 8.9, "centre_eV": -3.86, "lower_mark_eV": -6.6, "upper_mark_eV": -1.3}, "Ga 4s": {"electrons_per_atom": 1.3, "centre_eV": -7.24, "lower_mark_eV": -10.0, "upper_mark_eV": -1.3}, "Ga 4p": {"electrons_per_atom": 2.1, "centre_eV": -5.09, "lower_mark_eV": -8.1, "upper_mark_eV": -1.9}}, "states_at_the_fermi_level_per_eV_per_atom": 0.48, "mean_states_per_eV_per_atom_in_ranges_from_the_fermi_level": {"−1.5 to 0 eV": 0.62, "−0.3 to 0 eV": 0.48, "0 to 0.3 eV": 0.46, "0 to 1.5 eV": 0.61}, "shares_at_the_fermi_level_percent": {"Pt 5d": 68, "W 5d": 26, "Ga 4p": 3, "the rest": 3}, "states_at_the_fermi_level_per_eV_per_atom_of_its_element": {"W 5d": 1.51, "Pt 5d": 0.43, "Ga 4s": 0.012, "Ga 4p": 0.08}}, "ground_state": {"method": "r²SCAN", "program": "our DFT code", "energy_above_hull_meV_per_atom": 22, "magnetic_order": "none"}, "notes_on_the_results": {"notes": ["Within 1.5 eV of the Fermi level the density of states, per eV and atom and averaged over about 0.1 eV, is highest (1.09) at the lower end of that range. Within 1.5 eV of the Fermi level it is lowest (0.38) at +0.40 eV."]}, "run_times": {"this_property": ["Our DFT code, r²SCAN single point with density of states (12 atoms, 243 k-points, 1,734-point k-mesh for the density of states): 29 s on 16 vCPUs (Intel Xeon)."]}}